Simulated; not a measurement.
{"formula": "FrHS3", "space_group": "P2_1", "property": "Bader charges", "method": {"name": "r²SCAN+rVV10, with Bader's analysis of the density", "program": "our DFT code", "known_error": "In our tests on over 100 crystals, our DFT code's and VASP's mean charges of an element differed by 0.01 e in the median, and by about 0.3 e at most, in perchlorates, where our DFT code's match a calculation with all the electrons."}, "notes": ["Sites are numbered by element in the order of the structure's list, and are given only where an element's atoms differ by 0.05 e or more.", "A Bader charge is not an oxidation state: in a salt it's usually smaller, and in an alloy it also counts how the atoms share the space.", "Our own script averages the atoms' charges, and gives any maximum of the density on a bond between two like atoms of a non-metal or metalloid to those atoms.", "The values leave out spin–orbit coupling.", "The remaining notes are on the crystal's structure and ground state.", "Nearly all the compounds of Fr from which the hull is built are copies of like elements' compounds, so a missing competing phase is likelier than usual.", "The gap in r²SCAN+rVV10 is typically 20 to 30% too narrow, by our tests."], "caution": "The crystal's structure or ground state is in some doubt; see the notes after the results.", "values": {"mean_charges_e": {"Fr": 0.84, "H": 0.13, "S": -0.32}, "charges_of_unlike_sites_e": {"S1": -0.13, "S2": -0.27, "S3": -0.57}, "mean_basin_volumes_Å3": {"Fr": 41.9, "H": 4.7, "S": 30.4}}, "structure": {"cell": {"a": 4.805, "b": 8.373, "c": 7.733, "beta": 116.18}, "sites": [["Fr", "2a", 0.1489, 0, 0.2046], ["H", "2a", 0.3701, 0.4822, 0.2365], ["S", "2a", 0.0073, 0.8782, 0.623], ["S", "2a", 0.2097, 0.5708, 0.3183], ["S", "2a", 0.3982, 0.8153, 0.8648]], "relaxed_in": "r²SCAN+rVV10", "starting_structure": "a guess, made by putting other elements into another crystal's structure, with its cell estimated from like compounds, by learned potentials and a fit to DFT's volumes"}, "ground_state": {"method": "r²SCAN+rVV10", "program": "our DFT code", "energy_above_hull_meV_per_atom": 34, "magnetic_order": "none"}, "notes_on_the_results": {"notes": ["The remaining notes are on the crystal's structure and ground state.", "The crystal's relaxation moved far from the starting structure."]}, "run_times": {"this_property": ["Our DFT code, r²SCAN+rVV10 single point with Bader charges (10 atoms, 144 k-points): 9 s on 16 vCPUs (AMD EPYC)."]}}